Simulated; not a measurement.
{"formula": "Sr5Sn2As", "space_group": "I4/mcm", "property": "Bader charges", "method": {"name": "r²SCAN, with Bader's analysis of the density", "program": "our DFT code", "known_error": "In our tests on over 100 crystals, our DFT code's and VASP's mean charges of an element differed by 0.01 e in the median, and by about 0.3 e at most, in perchlorates, where our DFT code's match a calculation with all the electrons."}, "notes": ["A Bader charge is not an oxidation state: in a salt it's usually smaller, and in an alloy it also counts how the atoms share the space.", "Our own script averages the atoms' charges, and gives any maximum of the density on a bond between two like atoms of a non-metal or metalloid to those atoms.", "The values leave out spin–orbit coupling.", "The remaining notes are on the crystal's structure and ground state.", "r²SCAN can choose the wrong magnetic order, or give one to a crystal that really has none."], "structure": {"cell": {"a": 8.507, "c": 15.674}, "sites": [["Sr", "4c", 0, 0, 0], ["Sr", "16l", 0.1722, 0.6722, 0.1478], ["Sn", "8h", 0.3779, 0.8779, 0], ["As", "4a", 0, 0, 0.25]], "relaxed_in": "r²SCAN", "starting_structure": "a guess, made by putting other elements into a known structure and scaling its cell"}, "values": {"mean_charges_e": {"Sr": 1.27, "Sn": -1.93, "As": -2.17}, "mean_basin_volumes_Å3": {"Sr": 23.9, "Sn": 50.2, "As": 55.5}, "electrons_outside_the_atoms_per_formula_unit": 0.35}, "ground_state": {"method": "r²SCAN", "program": "our DFT code", "energy_above_hull_meV_per_atom": 78, "magnetic_order": "antiferromagnetic"}, "notes_on_the_results": {"notes": ["The density has maxima away from the nuclei, whose 0.35 electrons per formula unit belong to no atom.", "The basins leave out 3% of the cell, where the density is under 0.001 electrons per bohr³ or belongs to no atom.", "The remaining notes are on the crystal's structure and ground state.", "Each spin is spread over several atoms or lies between them. The spin density's absolute value adds up to 0.90 μB per formula unit, and the moments within atomic spheres, without their signs, to 0.21. The state that counts as parallel spins has a net moment of 0.95 μB per formula unit."]}, "run_times": {"this_property": ["Our DFT code, r²SCAN single point with Bader charges (32 atoms, 100 k-points, spin-polarised): 2.2 min on 16 vCPUs (Intel Xeon)."]}}